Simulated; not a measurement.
{"material": "Ibam SiS₂(010) on Pnma Sb₂Se₃(100)", "family": "junctions of semiconductors and insulators", "design": {"substrate": "Sb2Se3", "film": "SiS2", "fit": 1}, "method": "One abrupt interface between two stoichiometric slabs in vacuum, at 0 K, with the film strained to the substrate. Indices are on the axes of each space group's standard setting. Each crystal was relaxed beforehand in r²SCAN+rVV10 in VASP. The learned potential PET-MAD ranked its faces and endings, and with D3 chose the arrangement, and but for magnetic metals and some other magnets set the film's thinning and inner displacements and each slab's far face, which DFT holds as they are. r²SCAN+rVV10 in our DFT code (PAW, 480 eV, dipole correction) relaxed up to 6 Å on each side of the interface, and the same atoms of each slab alone, for up to three pairs of endings. The values are those of the pair with the highest work of separation less the cost of its two cuts, which is the potential's less what the bare slabs gain in DFT. Band edges are those of the unstrained bulk crystals in HSE06, plus any spin–orbit shift from r²SCAN in VASP, lined up by the atoms' potentials in each slab's middle, and followed to the interface along any field there.", "check_against_measurements": {"summary": "The valence offsets were compared with published measurements on 103 pairs, whatever face was measured, and the conduction offsets on 40, many of them derived from measured gaps. They were 0.91 and 0.93 eV off (root mean square). Half of the valence offsets were within 0.38 eV, but 19 missed by over 1 eV, and the worst by 3.9 eV. Sorted afterwards, those with a face that is said to be made neutral by a partly filled plane, or with a warning of a field, did no better than predicting no change, and those with a gap of over 6 eV were about 1.2 eV off. The work and the dipole are unchecked. About a fifth of the library was added after this comparison: most of its magnets, ordered alloys and semimetals, every crystal of over 24 atoms, and those with Pr, Nd or a noble gas.", "properties": {"valence offset": {"bar": "missed, with a mean error in a change of 0.92 eV, against a bar of 0.35 and 1.76 for predicting no change", "least_change_taken_as_resolved": "0.95 eV"}, "conduction offset": {"bar": "missed, with a mean error in a change of 0.70 eV, against a bar of 0.35 and 1.42 for predicting no change", "least_change_taken_as_resolved": "0.95 eV"}}}, "known_limit": "Our DFT code often warns that a k-mesh, which is shifted off Γ, lacks the crystal's symmetry. For 107 bulk crystals with that warning, the HSE06 gaps were within 0.1 eV of VASP's. Its effect on the slabs is untested.", "warnings": ["Nothing tests how far the two crystals would react in time, or whether this interface could be grown. Other faces, endings or oxygen contents can give very different values."], "substrate": {"formula": "Sb2Se3", "space_group": "Pnma", "lattice_lengths_A": [11.993, 3.991, 11.636], "face": "(100)", "cells_in_the_ending": 1, "outer_planes_before_relaxing": "Se, SbSe at 0.9 Å, SbSe at 2.0 Å, SbSe at 3.0 Å", "on_the_relaxed_bare_face": "each element's outermost atom lies at a depth of 0.0 Å for Se and 0.9 Å for Sb", "hse06_gap_eV": 1.34, "r2scan_rvv10_gap_without_spin_orbit_coupling_eV": 1.12, "spin_orbit_coupling_included": true, "bare_ionisation_energy_eV": 5.47, "bare_electron_affinity_eV": 4.13}, "film": {"formula": "SiS2", "space_group": "Ibam", "lattice_lengths_A": [5.58, 9.494, 5.525], "face": "(010)", "cells_in_the_ending": 1, "outer_planes_before_relaxing": "S₂, Si₂ at 1.1 Å, S₂ at 2.3 Å", "on_the_relaxed_bare_face": "each element's outermost atom lies at a depth of 0.0 Å for S and 1.1 Å for Si", "note": "The lattice lengths are the unstrained crystal's, and the bare levels the strained film's.", "hse06_gap_eV": 3.88, "r2scan_rvv10_gap_without_spin_orbit_coupling_eV": 3.13, "spin_orbit_coupling_included": false, "bare_ionisation_energy_eV": 6.89, "bare_electron_affinity_eV": 3.01}, "fit": "3 cells of SiS₂(010) on 2 of Sb₂Se₃(100), with [101] along [010], in 92.9 Å² and 152 atoms; the film is strained by +1.8% and −1.3% in the plane and +0.1% along its normal", "values": {"valence_offset_eV": -1.5, "conduction_offset_eV": 1.03, "work_of_separation_J_per_m2": 0.18, "shortest_distance_across_A": 3.51, "interface_dipole_eV": -0.08, "alignment": "straddling (type I), with the lower conduction edge in Sb₂Se₃ and the higher valence edge in Sb₂Se₃"}, "standard_errors": {}, "definitions": {"valence_offset_eV": "The film's valence edge less the substrate's.", "conduction_offset_eV": "The film's conduction edge less the substrate's.", "work_of_separation_J_per_m2": "The energy to part the interface into two relaxed slabs, with the film still strained.", "shortest_distance_across_A": "The shortest distance between an atom of the substrate and one of the film.", "interface_dipole_eV": "How far joining raises the film's levels against the substrate's, from where a common vacuum level puts them."}, "search": ["the learned potential PET-MAD, with D3's dispersion, relaxed 32 placings, and has a work of separation of 0.20 J/m² for this one", "Sb₂Se₃ ends, before relaxing and in one cell of its face, in Se, SbSe at 0.9 Å, SbSe at 2.0 Å, SbSe at 3.0 Å", "SiS₂ ends, before relaxing and in one cell of its face, in S₂, Si₂ at 1.1 Å, S₂ at 2.3 Å"], "other_endings": [], "bonding": "shortest distance across 3.51 Å (S–Sb, the film's atom first); contacts within 1.17 times their covalent radii and 0.7 Å of both atoms' shortest: none", "structure": {"cell_A": [[-7.983, 0.0, 0.0], [-3.991, -11.636, 0.0], [0.0, 0.0, 56.0]], "symbols": "Se Sb Se Se Sb Sb Se Se Sb Se Se Sb Se Se Sb Sb Se Se Sb Se Se Sb Se Se Sb Sb Se Se Sb Se Se Sb Se Se Sb Sb Se Se Sb Se Se Sb Se Se Sb Sb Se Se Sb Se Se Sb Se Se Sb Sb Se Se Sb Se Se Sb Se Se Sb Sb Se Se Sb Se Se Sb Se Se Sb Sb Se Se Sb Se S S Si Si S S S S Si Si S S S S Si Si S S S S Si Si S S S S Si Si S S S S Si Si S S S S Si Si S S S S Si Si S S S S Si Si S S S S Si Si S S S S Si Si S S S S Si Si S S", "substrate_atoms": 80, "positions_from_the_learned_potential_A": [[-6.99, -9.42, 6.78], [-5.0, -11.11, 7.65], [-5.0, -6.36, 7.6], [-6.99, -1.55, 8.78], [-6.99, -7.59, 8.84], [-4.99, -3.76, 9.76], [-4.99, -10.14, 10.03], [-6.99, -5.22, 10.86], [-6.99, -0.42, 11.1], [-4.99, -2.25, 11.93], [-6.99, -8.07, 12.88], [-4.99, -6.26, 13.66], [-4.99, -11.0, 13.88], [-6.99, -4.33, 14.76], [-6.99, -9.64, 15.05], [-4.99, -2.0, 15.76], [-4.99, -7.3, 16.04], [-6.99, -0.63, 16.93], [-6.99, -5.38, 17.15], [-4.99, -3.57, 17.93], [-6.99, -9.39, 18.88], [-4.99, -11.2, 19.66], [-4.99, -6.45, 19.87], [-6.99, -1.49, 20.76], [-6.99, -7.81, 21.04], [-4.99, -3.82, 21.76], [-4.99, -10.15, 22.04], [-6.99, -5.18, 22.93], [-6.99, -0.44, 23.14], [-4.99, -2.25, 23.92], [-6.97, -8.08, 24.85], [-4.97, -6.25, 25.67], [-4.98, -11.06, 25.93], [-6.97, -4.33, 26.72], [-6.97, -9.58, 27.03], [-4.97, -1.8, 27.91], [-4.97, -7.39, 28.0], [-6.97, -0.54, 29.14], [-6.98, -5.35, 29.08], [-5.0, -3.61, 29.98], [-10.98, -9.42, 6.78], [-8.99, -11.11, 7.65], [-8.99, -6.36, 7.6], [-2.99, -1.55, 8.78], [-3.0, -7.59, 8.84], [-8.99, -3.76, 9.76], [-8.98, -10.14, 10.03], [-3.0, -5.22, 10.86], [-3.0, -0.42, 11.1], [-1.0, -2.25, 11.93], [-2.99, -8.07, 12.88], [-8.98, -6.26, 13.66], [-8.98, -11.0, 13.88], [-2.99, -4.33, 14.76], [-10.98, -9.64, 15.05], [-1.0, -2.0, 15.76], [-8.98, -7.3, 16.04], [-2.99, -0.63, 16.93], [-2.99, -5.38, 17.15], [-8.98, -3.57, 17.93], [-10.98, -9.39, 18.88], [-8.98, -11.2, 19.66], [-8.98, -6.45, 19.87], [-2.99, -1.49, 20.76], [-2.99, -7.81, 21.04], [-8.98, -3.82, 21.76], [-8.98, -10.15, 22.04], [-2.99, -5.18, 22.93], [-2.99, -0.44, 23.14], [-1.0, -2.25, 23.92], [-2.98, -8.09, 24.85], [-8.97, -6.25, 25.68], [-8.96, -11.05, 25.92], [-2.98, -4.34, 26.75], [-10.96, -9.6, 27.03], [-0.98, -1.8, 27.92], [-8.97, -7.38, 28.02], [-2.98, -0.55, 29.17], [-3.0, -5.31, 29.13], [-8.95, -3.66, 29.99], [-4.86, -7.86, 49.22], [-5.26, -11.44, 49.22], [-7.05, -11.59, 48.07], [-5.06, -9.65, 48.07], [-11.24, -9.51, 46.93], [-6.86, -9.79, 46.93], [-0.88, -0.09, 44.35], [-5.24, -7.57, 44.35], [-7.05, -7.71, 43.23], [-9.05, -9.65, 43.23], [-7.24, -9.51, 42.11], [-10.86, -9.79, 42.11], [-4.88, -7.85, 39.6], [-5.24, -11.45, 39.6], [-7.05, -11.59, 38.48], [-5.06, -9.65, 38.47], [-11.23, -9.51, 37.35], [-6.87, -9.79, 37.35], [-0.87, -0.03, 34.79], [-5.26, -7.65, 34.75], [-11.06, -11.59, 33.62], [-1.09, -1.87, 33.73], [-7.28, -9.46, 32.36], [-2.93, -2.02, 32.64], [-4.86, -0.1, 49.22], [-5.26, -3.68, 49.22], [-7.05, -3.83, 48.07], [-5.06, -1.89, 48.07], [-3.26, -1.75, 46.93], [-6.86, -2.04, 46.93], [-4.88, -3.97, 44.35], [-9.23, -11.45, 44.35], [-11.05, -11.59, 43.23], [-1.07, -1.89, 43.23], [-7.24, -1.76, 42.11], [-2.88, -2.03, 42.11], [-4.88, -0.09, 39.6], [-5.24, -3.69, 39.6], [-7.05, -3.83, 38.48], [-5.06, -1.89, 38.47], [-3.25, -1.76, 37.35], [-6.87, -2.03, 37.35], [-4.88, -4.02, 34.86], [-9.24, -11.42, 34.72], [-3.06, -3.82, 33.76], [-5.03, -5.8, 33.7], [-7.29, -1.78, 32.56], [-6.81, -5.89, 32.52], [-8.85, -3.98, 49.22], [-9.25, -7.56, 49.22], [-3.06, -7.71, 48.07], [-9.05, -5.77, 48.07], [-7.25, -5.63, 46.93], [-2.87, -5.91, 46.93], [-8.87, -7.85, 44.35], [-9.23, -3.69, 44.35], [-3.06, -3.83, 43.23], [-5.06, -5.77, 43.23], [-3.25, -5.63, 42.11], [-6.87, -5.91, 42.11], [-8.87, -3.97, 39.6], [-9.23, -7.57, 39.6], [-3.06, -7.71, 38.48], [-9.05, -5.77, 38.47], [-7.24, -5.63, 37.35], [-2.88, -5.91, 37.35], [-8.86, -7.87, 34.71], [-9.23, -3.66, 34.88], [-7.05, -7.73, 33.59], [-9.06, -9.65, 33.54], [-3.18, -5.64, 32.64], [-10.84, -9.85, 32.39]], "relaxed_positions_A": [[-6.99, -9.42, 6.78], [-5.0, -11.11, 7.65], [-5.0, -6.36, 7.6], [-6.99, -1.55, 8.78], [-6.99, -7.59, 8.84], [-4.99, -3.76, 9.76], [-4.99, -10.14, 10.03], [-6.99, -5.22, 10.86], [-6.99, -0.42, 11.1], [-4.99, -2.25, 11.93], [-6.99, -8.07, 12.88], [-4.99, -6.26, 13.66], [-4.99, -11.0, 13.88], [-6.99, -4.33, 14.76], [-6.99, -9.64, 15.05], [-4.99, -2.0, 15.76], [-4.99, -7.3, 16.04], [-6.99, -0.63, 16.93], [-6.99, -5.38, 17.15], [-4.99, -3.57, 17.93], [-6.99, -9.39, 18.88], [-4.99, -11.2, 19.66], [-4.99, -6.45, 19.87], [-6.99, -1.49, 20.76], [-6.99, -7.81, 21.04], [-4.99, -3.82, 21.76], [-4.99, -10.15, 22.04], [-6.99, -5.18, 22.93], [-6.99, -0.44, 23.14], [-4.99, -2.25, 23.92], [-6.97, -8.1, 24.85], [-4.97, -6.25, 25.65], [-4.98, -11.05, 25.93], [-6.97, -4.33, 26.7], [-6.97, -9.58, 27.03], [-4.97, -1.8, 27.89], [-4.97, -7.36, 27.99], [-6.97, -0.54, 29.12], [-6.98, -5.33, 29.07], [-4.99, -3.59, 29.96], [-10.98, -9.42, 6.78], [-8.99, -11.11, 7.65], [-8.99, -6.36, 7.6], [-2.99, -1.55, 8.78], [-3.0, -7.59, 8.84], [-8.99, -3.76, 9.76], [-8.98, -10.14, 10.03], [-3.0, -5.22, 10.86], [-3.0, -0.42, 11.1], [-1.0, -2.25, 11.93], [-2.99, -8.07, 12.88], [-8.98, -6.26, 13.66], [-8.98, -11.0, 13.88], [-2.99, -4.33, 14.76], [-10.98, -9.64, 15.05], [-1.0, -2.0, 15.76], [-8.98, -7.3, 16.04], [-2.99, -0.63, 16.93], [-2.99, -5.38, 17.15], [-8.98, -3.57, 17.93], [-10.98, -9.39, 18.88], [-8.98, -11.2, 19.66], [-8.98, -6.45, 19.87], [-2.99, -1.49, 20.76], [-2.99, -7.81, 21.04], [-8.98, -3.82, 21.76], [-8.98, -10.15, 22.04], [-2.99, -5.18, 22.93], [-2.99, -0.44, 23.14], [-1.0, -2.25, 23.92], [-2.98, -8.1, 24.84], [-8.97, -6.25, 25.65], [-8.96, -11.04, 25.92], [-2.99, -4.34, 26.73], [-10.96, -9.6, 27.02], [-0.99, -1.79, 27.9], [-8.97, -7.36, 28.0], [-2.98, -0.54, 29.14], [-3.0, -5.3, 29.11], [-8.96, -3.63, 29.96], [-4.86, -7.86, 49.17], [-5.26, -11.44, 49.17], [-7.05, -11.59, 48.03], [-5.06, -9.65, 48.02], [-11.24, -9.51, 46.89], [-6.86, -9.79, 46.89], [-0.88, -0.09, 44.31], [-5.24, -7.57, 44.3], [-7.05, -7.71, 43.19], [-9.05, -9.65, 43.18], [-7.24, -9.51, 42.06], [-10.86, -9.79, 42.06], [-4.88, -7.85, 39.55], [-5.24, -11.45, 39.55], [-7.05, -11.59, 38.43], [-5.06, -9.65, 38.43], [-11.23, -9.51, 37.31], [-6.87, -9.79, 37.31], [-0.88, -0.02, 34.79], [-5.25, -7.64, 34.76], [-11.06, -11.59, 33.63], [-1.09, -1.87, 33.73], [-7.28, -9.46, 32.38], [-2.93, -2.01, 32.65], [-4.86, -0.11, 49.17], [-5.26, -3.68, 49.17], [-7.05, -3.83, 48.03], [-5.06, -1.89, 48.02], [-3.26, -1.75, 46.89], [-6.86, -2.04, 46.89], [-4.88, -3.97, 44.31], [-9.23, -11.45, 44.3], [-11.05, -11.59, 43.19], [-1.07, -1.89, 43.18], [-7.24, -1.76, 42.06], [-2.88, -2.03, 42.06], [-4.88, -0.09, 39.55], [-5.24, -3.69, 39.55], [-7.05, -3.83, 38.43], [-5.06, -1.89, 38.43], [-3.25, -1.76, 37.31], [-6.87, -2.03, 37.31], [-4.88, -4.01, 34.86], [-9.23, -11.42, 34.73], [-3.06, -3.82, 33.76], [-5.03, -5.79, 33.7], [-7.29, -1.78, 32.57], [-6.82, -5.89, 32.53], [-8.85, -3.98, 49.17], [-9.25, -7.56, 49.17], [-3.06, -7.71, 48.03], [-9.05, -5.77, 48.02], [-7.25, -5.63, 46.89], [-2.87, -5.92, 46.89], [-8.87, -7.85, 44.31], [-9.23, -3.69, 44.3], [-3.06, -3.83, 43.19], [-5.06, -5.77, 43.18], [-3.25, -5.63, 42.06], [-6.87, -5.91, 42.06], [-8.87, -3.97, 39.55], [-9.23, -7.57, 39.55], [-3.06, -7.71, 38.43], [-9.05, -5.77, 38.43], [-7.24, -5.63, 37.31], [-2.88, -5.91, 37.31], [-8.86, -7.87, 34.72], [-9.23, -3.67, 34.87], [-7.05, -7.72, 33.6], [-9.06, -9.65, 33.56], [-3.18, -5.64, 32.65], [-10.85, -9.83, 32.41]], "largest_force_eV_per_A": 0.017}, "run_times": ["structure search with the learned potential PET-MAD and D3 (152 atoms): 303 s on 16 vCPUs (AMD EPYC).", "r²SCAN+rVV10 potentials and edges of a bulk crystal in our DFT code, 2 runs (6 to 20 atoms): 4 to 27 s each on 16 vCPUs (AMD EPYC).", "HSE06 band edges of a bulk crystal in our DFT code, 2 runs (6 to 20 atoms): 7 to 43 s each on 16 vCPUs (AMD EPYC).", "r²SCAN+rVV10 relaxation of a slab in our DFT code, 3 runs (72 to 152 atoms): 23 to 237 s each on 16 vCPUs (AMD EPYC).", "r²SCAN+rVV10 single point of a slab in our DFT code, 3 runs (72 to 152 atoms): 23 to 261 s each on 16 vCPUs (AMD EPYC, Intel Xeon)."]}